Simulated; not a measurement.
{"material": "Fm-3m TiC(100) on P4/nmm LaOBr(001)", "family": "metals on semiconductors and insulators", "design": {"substrate": "LaOBr", "film": "TiC", "fit": 1}, "method": "One abrupt interface between two stoichiometric slabs in vacuum, at 0 K, with the film strained to the substrate. Indices are on the axes of each space group's standard setting. Each crystal was relaxed beforehand in r²SCAN+rVV10 in VASP. The learned potential PET-MAD ranked its faces and endings, and with D3 chose the arrangement, and but for magnetic metals and some other magnets set the film's thinning and inner displacements and each slab's far face, which DFT holds as they are. r²SCAN+rVV10 in our DFT code (PAW, 480 eV, dipole correction) relaxed up to 6 Å on each side of the interface, and the same atoms of each slab alone, for up to three pairs of endings. The values are those of the pair with the highest work of separation less the cost of its two cuts, which is the potential's less what the bare slabs gain in DFT. Band edges are those of the unstrained bulk crystals in HSE06, plus any spin–orbit shift from r²SCAN in VASP, lined up by the atoms' potentials in each slab's middle, and followed to the interface along any field there.", "check_against_measurements": {"summary": "The barriers were compared with published measurements on 249 pairs, whatever face was measured and with a pair's two barriers related by its measured gap, and were 0.45 eV off for electrons and 0.53 for holes (root mean square), with the largest misses on wide gaps. Their differences between two substrates under one metal beat predicting none, though for electrons only narrowly without the gaps of over 5 eV, but those between two metals on one substrate didn't: they were 0.44 eV off against 0.38, though 70% of those measured at 0.2 eV or more had the right sign. The works were compared with those of 62 pairs, mostly from liquid drops on ceramics or glass and then raised by 28% (the median by which the solid metals' calculated surface energies exceed their liquids' measured surface tensions), and were 0.76 J/m² too high on average, most of all on nitrides, SiC and diamond, and their differences were worse than predicting none (1.04 against 0.54 J/m²). The dipole is unchecked. Where two metals' barriers were calculated to differ by 0.65 eV or more, the measured difference was typically a third of that, so a ranking of metals is the calculation's, and may not hold in real contacts. The 25 electron barriers that were calculated at 0.6 eV or less, with 1.5 eV or more for holes, were 0.5 eV too low on average. About a fifth of the library was added after this comparison: most of its magnets, ordered alloys and semimetals, every crystal of over 24 atoms, and those with Pr, Nd or a noble gas. Eleven electron barriers with those metals, seven of them Cr's, were then 0.77 eV off, or 0.43 without Cr on BN, which was 2.2 eV too low. Three more were stopped unfinished.", "properties": {"electron barrier": {"bar": "missed, with an error in a change of substrate of 0.63 eV, against a bar of 0.40 and 1.31 for predicting no change", "least_change_taken_as_resolved": "0.65 eV"}, "hole barrier": {"bar": "missed, with an error in a change of substrate of 0.80 eV, against a bar of 0.40 and 1.71 for predicting no change", "least_change_taken_as_resolved": "0.8 eV"}}, "failed": {"a barrier's change between two metals on one substrate": "an error of 0.44 eV, against a bar of 0.40 and 0.38 for predicting no change", "work of separation": "an error in a change of 1.04 J/m², against a bar of 0.45 and 0.54 for predicting no change"}}, "warnings": ["Nothing tests how far the two crystals would react in time, or whether this interface could be grown. Other faces, endings or oxygen contents can give very different values."], "caution": "Some of these results are doubtful; see the notes after them.", "substrate": {"formula": "LaOBr", "space_group": "P4/nmm", "lattice_lengths_A": [4.143, 4.143, 7.401], "face": "(001)", "cells_in_the_ending": 1, "outer_planes_before_relaxing": "Br, La at 1.5 Å, O₂ at 2.7 Å", "on_the_relaxed_bare_face": "each element's outermost atom lies at a depth of 0.0 Å for Br, 1.6 Å for La and 2.8 Å for O", "hse06_gap_eV": 5.02, "r2scan_rvv10_gap_without_spin_orbit_coupling_eV": 4.18, "spin_orbit_coupling_included": true, "bare_ionisation_energy_eV": 7.65, "bare_electron_affinity_eV": 2.63}, "film": {"formula": "TiC", "space_group": "Fm-3m", "lattice_lengths_A": [4.326, 4.326, 4.326], "face": "(100)", "cells_in_the_ending": 1, "outer_planes_before_relaxing": "TiC, TiC at 2.2 Å", "on_the_relaxed_bare_face": "each element's outermost atom lies at a depth of 0.0 Å for C and 0.1 Å for Ti", "note": "The lattice lengths are the unstrained crystal's, and the bare levels the strained film's.", "bare_work_function_eV": 4.59}, "fit": "2 cells of TiC(100) on 1 of LaOBr(001), with [010] along [100], in 17.2 Å² and 42 atoms; the film is strained by −4.2% and −4.2% in the plane and +2.1% along its normal", "values": {"electron_barrier_eV": 1.35, "hole_barrier_eV": 3.67, "work_of_separation_J_per_m2": 0.36, "shortest_distance_across_A": 3.02, "interface_dipole_eV": 0.61}, "standard_errors": {}, "definitions": {"electron_barrier_eV": "The substrate's conduction edge less the Fermi level.", "hole_barrier_eV": "The Fermi level less the substrate's valence edge.", "work_of_separation_J_per_m2": "The energy to part the interface into two relaxed slabs, with the film still strained.", "shortest_distance_across_A": "The shortest distance between an atom of the substrate and one of the film.", "interface_dipole_eV": "How far joining raises the film's levels against the substrate's, from where a common vacuum level puts them."}, "search": ["the learned potential PET-MAD, with D3's dispersion, relaxed 32 placings, and has a work of separation of 0.57 J/m² for this one", "LaOBr ends, before relaxing and in one cell of its face, in Br, La at 1.5 Å, O₂ at 2.7 Å", "TiC ends, before relaxing and in one cell of its face, in TiC, TiC at 2.2 Å"], "other_endings": [], "bonding": "shortest distance across 3.02 Å (Ti–Br, the film's atom first); contacts within 1.17 times their covalent radii and 0.7 Å of both atoms' shortest: Ti–Br 5.8 per nm² at 3.02 Å", "structure": {"cell_A": [[4.143, 0.0, 0.0], [0.0, 4.143, 0.0], [0.0, 0.0, 48.0]], "symbols": "Br La O O La Br Br La O O La Br Br La O O La Br Ti C Ti C Ti C Ti C Ti C Ti C Ti C Ti C Ti C Ti C Ti C Ti C", "substrate_atoms": 18, "positions_from_the_learned_potential_A": [[2.07, 0.0, 6.91], [0.0, 2.07, 8.5], [0.01, 0.0, 9.69], [2.08, 2.07, 9.69], [2.07, 0.0, 10.89], [0.0, 2.07, 12.39], [2.07, 0.0, 14.41], [0.0, 2.07, 15.9], [0.0, 0.0, 17.1], [2.07, 2.07, 17.1], [2.07, 0.0, 18.29], [0.0, 2.07, 19.79], [2.07, 0.0, 21.81], [0.0, 2.07, 23.26], [0.0, 4.14, 24.48], [2.08, 2.07, 24.48], [2.07, 4.14, 25.65], [0.0, 2.07, 27.22], [0.0, 4.14, 40.97], [0.0, 2.07, 41.09], [0.0, 2.07, 38.83], [0.0, 4.14, 38.86], [0.0, 4.14, 36.65], [0.0, 2.06, 36.67], [0.0, 2.07, 34.46], [0.0, 4.14, 34.45], [0.0, 4.14, 32.27], [0.0, 2.06, 32.24], [0.0, 2.07, 30.08], [0.0, 4.14, 30.05], [2.08, 2.07, 40.97], [2.08, 4.14, 41.09], [2.07, 4.14, 38.83], [2.07, 2.06, 38.86], [2.07, 2.07, 36.65], [2.07, 4.14, 36.67], [2.07, 4.14, 34.46], [2.07, 2.06, 34.45], [2.07, 2.07, 32.27], [2.07, 4.14, 32.26], [2.07, 4.14, 30.17], [2.07, 2.07, 30.05]], "relaxed_positions_A": [[2.07, 0.0, 6.91], [0.0, 2.07, 8.5], [0.01, 0.0, 9.69], [2.08, 2.07, 9.69], [2.07, 0.0, 10.89], [0.0, 2.07, 12.39], [2.07, 0.0, 14.41], [0.0, 2.07, 15.9], [0.0, 0.0, 17.1], [2.07, 2.07, 17.1], [2.07, 0.0, 18.29], [0.0, 2.07, 19.79], [2.07, 0.0, 21.81], [0.0, 2.07, 23.28], [0.0, 4.14, 24.47], [2.07, 2.07, 24.47], [2.07, 4.14, 25.66], [0.0, 2.07, 27.18], [0.0, 4.14, 41.09], [0.0, 2.07, 41.21], [0.0, 2.07, 38.95], [0.0, 4.14, 38.98], [0.0, 4.14, 36.77], [0.0, 2.07, 36.78], [0.0, 2.07, 34.57], [0.0, 4.14, 34.57], [0.0, 4.14, 32.4], [0.0, 2.07, 32.36], [0.0, 2.07, 30.2], [0.0, 4.14, 30.13], [2.07, 2.07, 41.09], [2.07, 4.14, 41.21], [2.07, 4.14, 38.95], [2.07, 2.07, 38.98], [2.07, 2.07, 36.77], [2.07, 4.14, 36.78], [2.07, 4.14, 34.59], [2.07, 2.07, 34.57], [2.07, 2.07, 32.4], [2.07, 4.14, 32.36], [2.07, 4.14, 30.28], [2.07, 2.07, 30.13]], "largest_force_eV_per_A": 0.054}, "notes_on_the_results": {"known_limit": "Against measurements of liquid metals on crystals with a gap, this method's works of separation did worse than predicting no change. They are those of ideal, clean faces, and can be many times the measured ones, above all on diamond, SiC and nitrides. "}, "run_times": ["structure search with the learned potential PET-MAD and D3 (42 atoms): 78 s on 16 vCPUs (Intel Xeon).", "r²SCAN+rVV10 potentials and edges of a bulk crystal in our DFT code (6 atoms): 14 s on 16 vCPUs (Intel Xeon).", "HSE06 band edges of a bulk crystal in our DFT code (6 atoms): 6 s on 16 vCPUs (AMD EPYC).", "r²SCAN+rVV10 relaxation of a slab in our DFT code, 3 runs (18 to 42 atoms): 24 to 307 s each on 16 vCPUs (Intel Xeon).", "r²SCAN+rVV10 single point of a slab in our DFT code, 3 runs (18 to 42 atoms): 33 to 102 s each on 16 vCPUs (Intel Xeon)."]}